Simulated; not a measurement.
{"series": "Adsorption of water and the alcohols, ROH, on a free monolayer of MoSe₂", "what_changes": "the group R", "about": "These values are gathered from the members' own records, and the series may have further members that aren't given here. A pair of members is compared in the methods that have both. The methods disagree on it if two put it in opposite orders, each by more than any stated margin, and it's otherwise too close to tell if one is within that margin. Signs are counted likewise. A percentage is null where the mean size is within the margin. Agreement between methods doesn't show that they're right.", "quantities": [{"quantity": "adsorption energy, in eV", "methods_and_checks": ["Plane-wave PAW DFT, with one adsorbate in a periodic slab's cell. A learned potential proposed the poses, r²SCAN+rVV10 relaxed the best, and the other functionals took its lowest structure, which they relaxed again on metals and left as it was elsewhere, so another form may be lower in them. Each value is for the lowest structure found in which the adsorbate stays whole, counted from the clean slab and the free adsorbate, and is negative for binding. A member that reacted in every start, or in effect in its lowest structure, is missing. Reactions weren't searched for and no barrier was calculated, so a member with no remark on a lower product may be only metastable too. Members can also differ in their cell, as each one's coverage shows, and unlike surfaces in their slab's thickness and in how fully they're ended."], "members": [{"member": "H2O", "note": "0.7 per nm²; no bond to the surface; its class is unchecked against measurements", "r²SCAN+rVV10": -0.15, "rev-vdW-DF2": -0.13, "RPBE-D3": -0.15, "HSE06-D3": -0.17, "ωB97M-V": -0.14}, {"member": "MeOH", "note": "0.7 per nm²; no bond to the surface; its class is unchecked against measurements", "r²SCAN+rVV10": -0.24, "rev-vdW-DF2": -0.21, "RPBE-D3": -0.23, "HSE06-D3": -0.28, "ωB97M-V": -0.26}, {"member": "EtOH", "note": "0.7 per nm²; no bond to the surface; its class is unchecked against measurements", "r²SCAN+rVV10": -0.29, "rev-vdW-DF2": -0.26, "RPBE-D3": -0.3, "HSE06-D3": -0.36, "ωB97M-V": -0.33}], "agreement": {"margin": 0.05, "all methods": {"on_each_member's_sign": {"agree": 3, "disagree": 0}, "on_each_pair's_order": {"agree": 2, "disagree": 0, "too_close_to_tell": 1}}, "rev-vdW-DF2 against r²SCAN+rVV10": {"on_each_member's_sign": {"agree": 3, "disagree": 0}, "on_each_pair's_order": {"agree": 2, "disagree": 0, "too_close_to_tell": 1}, "mean_difference": 0.0267, "mean_absolute_difference_as_percent_of_the_mean_size": 11.8, "mean_absolute_difference_in_changes_between_members_as_percent_of_their_mean_size": 7.1}, "RPBE-D3 against r²SCAN+rVV10": {"on_each_member's_sign": {"agree": 3, "disagree": 0}, "on_each_pair's_order": {"agree": 2, "disagree": 0, "too_close_to_tell": 1}, "mean_difference": 0.0, "mean_absolute_difference_as_percent_of_the_mean_size": 2.9, "mean_absolute_difference_in_changes_between_members_as_percent_of_their_mean_size": 14.3}, "HSE06-D3 against r²SCAN+rVV10": {"on_each_member's_sign": {"agree": 3, "disagree": 0}, "on_each_pair's_order": {"agree": 2, "disagree": 0, "too_close_to_tell": 1}, "mean_difference": -0.0433, "mean_absolute_difference_as_percent_of_the_mean_size": 19.1, "mean_absolute_difference_in_changes_between_members_as_percent_of_their_mean_size": 35.7}, "ωB97M-V against r²SCAN+rVV10": {"on_each_member's_sign": {"agree": 3, "disagree": 0}, "on_each_pair's_order": {"agree": 2, "disagree": 0, "too_close_to_tell": 1}, "mean_difference": -0.0167, "mean_absolute_difference_as_percent_of_the_mean_size": 10.3, "mean_absolute_difference_in_changes_between_members_as_percent_of_their_mean_size": 35.7}}}]}